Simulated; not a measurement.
{"series": "Wet etching by H₃O⁺ (hydrolysis), with 3 further water molecules: M(OH)F₂–OM(OH)₃", "what_changes": "the element M", "about": "These values are gathered from the members' own records, and the series may have further members that aren't given here. A pair of members is compared in the methods that have both. The methods disagree on it if two put it in opposite orders, each by more than any stated margin, and it's otherwise too close to tell if one is within that margin. Signs are counted likewise. A percentage is null where the mean size is within the margin. Agreement between methods doesn't show that they're right.", "quantities": [{"quantity": "the free-energy barrier at 25 °C, in kJ/mol, as the largest rise from the separate reactants, their complex or an intermediate", "methods_and_checks": ["Each cluster is a free molecule, whose name gives the bond that breaks after a dash, or as atoms 1 and 2 of its SMILES, and one step's rate isn't a film's etch rate. The functionals' values are def2-TZVPD single points by PySCF 2.15.1, in SMD water unless another continuum is named, on B3LYP-D4's structures, which a learned potential proposed, and with B3LYP-D4's vibrations. Any CCSD(T) is Psi4 1.11's DLPNO, with MP2's correction to the basis limit and ωB97M-V's solvation. The separate reactants are the cluster alone, and the etchant with its waters, each at 1 mol/L but for water, which is pure. Every method's barrier is along the path whose top is the lowest found by ωB97M-V, though it may start from a minimum beside that path, and every method's highest free energy is on that same path, which needn't be the lowest by the other methods. These calculations missed their check against measurements. ωB97M-V's barriers are 13 kJ/mol (17%) off on average for molecules in water, and order 49 of 53 clearly different pairs rightly, but its differences are about as far off as the measured ones are large. Against films' etch rates it's 27 kJ/mol (30%) off for Si, Ge and their compounds, and 44 (54%) too low for metals' oxides. It orders only 24 of 35 clear pairs of films rightly, and wrongly makes nitride faster than silica in dilute HF, and Ge slower than Si in H₂O₂.", {"for": ["Si(OH)F₂–OSi(OH)₃", "Ge(OH)F₂–OGe(OH)₃"], "about": "H₃O⁺ has to stay beside the bond, and one of its own few waters attacks, so its barrier is probably higher than in a bath. "}, "Water's own path also runs in such a bath, so a barrier above water's doesn't mean that this etchant slows the step.", {"for": ["Sn(OH)F₂–OSn(OH)₃", "Ti(OH)F₂–OTi(OH)₃", "Zr(OH)F₂–OZr(OH)₃", "Hf(OH)F₂–OHf(OH)₃"], "about": "A metal starts with at most four neighbours here, fewer than it has in many solids, and so may react far more easily than its film. Its levels include its uptake of water, which is taken to be fast, so they aren't like for like with a nonmetal's. It can take up only the case's own few waters, which it shares with any second metal, so it may still have too few."}], "members": [{"member": "Si(OH)F₂–OSi(OH)₃", "note": "Associative.", "PBE0-D3(BJ)": 73.3, "r²SCAN-D4": 65.1, "LC-ωPBE-D3(BJ)": 73.7, "ωB97M-V in C-PCM": 82.7}, {"member": "Ge(OH)F₂–OGe(OH)₃", "note": "Associative.", "PBE0-D3(BJ)": 57.7, "r²SCAN-D4": 46.6, "LC-ωPBE-D3(BJ)": 60.3, "ωB97M-V in C-PCM": 65.3}, {"member": "Sn(OH)F₂–OSn(OH)₃", "note": "Hydrolysis.", "ωB97M-V": 62.5, "PBE0-D3(BJ)": 55.8, "r²SCAN-D4": 62.6, "LC-ωPBE-D3(BJ)": 62.2, "ωB97M-V in C-PCM": 66.7}, {"member": "Ti(OH)F₂–OTi(OH)₃", "note": "Hydrolysis.", "ωB97M-V": 47.0, "PBE0-D3(BJ)": 43.9, "r²SCAN-D4": 48.0, "LC-ωPBE-D3(BJ)": 43.3, "ωB97M-V in C-PCM": 52.0}, {"member": "Zr(OH)F₂–OZr(OH)₃", "note": "Hydrolysis.", "ωB97M-V": 57.1, "PBE0-D3(BJ)": 50.3, "r²SCAN-D4": 54.4, "LC-ωPBE-D3(BJ)": 53.9, "ωB97M-V in C-PCM": 69.7}, {"member": "Hf(OH)F₂–OHf(OH)₃", "note": "Hydrolysis.", "ωB97M-V": 69.7, "PBE0-D3(BJ)": 62.8, "r²SCAN-D4": 64.4, "LC-ωPBE-D3(BJ)": 69.2, "ωB97M-V in C-PCM": 73.7}]}, {"quantity": "the path's highest free energy above the separate reactants at 25 °C, in kJ/mol", "methods_and_checks": ["Each cluster is a free molecule, whose name gives the bond that breaks after a dash, or as atoms 1 and 2 of its SMILES, and one step's rate isn't a film's etch rate. The functionals' values are def2-TZVPD single points by PySCF 2.15.1, in SMD water unless another continuum is named, on B3LYP-D4's structures, which a learned potential proposed, and with B3LYP-D4's vibrations. Any CCSD(T) is Psi4 1.11's DLPNO, with MP2's correction to the basis limit and ωB97M-V's solvation. The separate reactants are the cluster alone, and the etchant with its waters, each at 1 mol/L but for water, which is pure. Every method's barrier is along the path whose top is the lowest found by ωB97M-V, though it may start from a minimum beside that path, and every method's highest free energy is on that same path, which needn't be the lowest by the other methods. These calculations missed their check against measurements. ωB97M-V's barriers are 13 kJ/mol (17%) off on average for molecules in water, and order 49 of 53 clearly different pairs rightly, but its differences are about as far off as the measured ones are large. Against films' etch rates it's 27 kJ/mol (30%) off for Si, Ge and their compounds, and 44 (54%) too low for metals' oxides. It orders only 24 of 35 clear pairs of films rightly, and wrongly makes nitride faster than silica in dilute HF, and Ge slower than Si in H₂O₂.", {"for": ["Si(OH)F₂–OSi(OH)₃", "Ge(OH)F₂–OGe(OH)₃"], "about": "H₃O⁺ has to stay beside the bond, and one of its own few waters attacks, so its barrier is probably higher than in a bath. "}, "Water's own path also runs in such a bath, so a barrier above water's doesn't mean that this etchant slows the step.", {"for": ["Sn(OH)F₂–OSn(OH)₃", "Ti(OH)F₂–OTi(OH)₃", "Zr(OH)F₂–OZr(OH)₃", "Hf(OH)F₂–OHf(OH)₃"], "about": "A metal starts with at most four neighbours here, fewer than it has in many solids, and so may react far more easily than its film. Its levels include its uptake of water, which is taken to be fast, so they aren't like for like with a nonmetal's. It can take up only the case's own few waters, which it shares with any second metal, so it may still have too few."}], "members": [{"member": "Si(OH)F₂–OSi(OH)₃", "PBE0-D3(BJ)": 73.3, "r²SCAN-D4": 65.1, "LC-ωPBE-D3(BJ)": 73.7, "ωB97M-V in C-PCM": 82.7}, {"member": "Ge(OH)F₂–OGe(OH)₃", "PBE0-D3(BJ)": 57.7, "r²SCAN-D4": 46.6, "LC-ωPBE-D3(BJ)": 60.3, "ωB97M-V in C-PCM": 65.3}, {"member": "Sn(OH)F₂–OSn(OH)₃", "ωB97M-V": -74.3, "PBE0-D3(BJ)": -57.6, "r²SCAN-D4": -79.6, "LC-ωPBE-D3(BJ)": -69.2, "ωB97M-V in C-PCM": -77.4}, {"member": "Ti(OH)F₂–OTi(OH)₃", "ωB97M-V": 9.4, "PBE0-D3(BJ)": 31.9, "r²SCAN-D4": 14.2, "LC-ωPBE-D3(BJ)": 20.8, "ωB97M-V in C-PCM": 0.8}, {"member": "Zr(OH)F₂–OZr(OH)₃", "ωB97M-V": -66.1, "PBE0-D3(BJ)": -40.2, "r²SCAN-D4": -56.4, "LC-ωPBE-D3(BJ)": -59.4, "ωB97M-V in C-PCM": -101.1}, {"member": "Hf(OH)F₂–OHf(OH)₃", "ωB97M-V": -80.8, "PBE0-D3(BJ)": -53.5, "r²SCAN-D4": -70.0, "LC-ωPBE-D3(BJ)": -75.0, "ωB97M-V in C-PCM": -118.8}]}]}